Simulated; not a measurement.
{"reaction": "Ir(CH2CHCH2)(CO)3 + AlH3 → IrH(CO)3 + AlH2(CH2CHCH2)", "what": "Exchange of ligands in the gas: CH2CHCH2 on Ir changes places with H on the Al of AlH3.", "abbreviations": {"CH2CHCH2": "allyl"}, "about": "One reaction of two uncharged molecules in the gas. The first is a precursor for atomic layer or chemical vapour deposition, a fragment of one or the product of its earlier exchanges, and the other a co-reactant, etchant, by-product or radical that it may meet. Such reactions run where doses overlap, and are only analogues of those on a surface. The reaction was listed by rule, so the same pair may react faster in another way, and its molecules may never have been made. Each is taken as a monomer, though some, such as BH3 and many of Al's, dimerise. Formulas show which atoms are joined, and no multiple bonds.", "method": {"program": "PySCF 2.15.1, in Gaussian basis sets with density fitting. Elements beyond Kr have scalar-relativistic core potentials, and lighter ones no relativity.", "search": "The learned potential OrbMol-v2 searched each molecule's shapes, conformers and spins. It sought the path from random guesses with the bonds half made, and by drawing the free molecules together, and followed each saddle down on both sides. Isomers of one complex are taken to interconvert freely.", "structures": "The lowest few forms of each molecule and the lowest path's saddles were relaxed in ωB97X-D3(BJ), in def2-TZVP with def2-SVP on C and H. So were that path's intermediates, and the reactants' complex and the deepest one where the potential binds them by over 34 kJ/mol, in one whole spin. That functional also gave the harmonic vibrations (by finite differences), the dipoles, the Mayer bond orders and the Hirshfeld charges, whose free atoms are spherical, spin-restricted Hartree–Fock ones.", "energies": "Single points on those structures in def2-TZVPD, with no counterpoise correction. ωB97M-V is the main method, and each molecule has the spin that is lowest in it. Open shells are unrestricted, and so is a singlet saddle, pair's complex or molecule with a partly filled d shell, where ωB97X-D3(BJ) finds that lower. Those states were tested for stability only in that functional, from which the others start. The d⁰ molecules of Cr, Ru and Os were tested too, unless a doubt says otherwise, but are taken as open shells only where all four functionals prefer that by 8 kJ/mol or more, since exact exchange favours it. Other singlet molecules are restricted and untested. r²SCAN has no exact exchange, and usually puts barriers too low. Spin–orbit coupling is left out, but for the levels of free O, OH and halogen atoms, which are from separate first-order PBE0 runs in our DFT code.", "CCSD(T)": "On restricted Hartree–Fock orbitals with a frozen core, in def2-TZVPP, plus MP2's change on going to def2-QZVPP. It isn't extrapolated to a complete basis. Transition metals' outer s and p shells, and the d shells of Ga to Br and In to I, are correlated in these valence bases with no counterpoise correction, which overbinds their saddles and complexes (by up to 26 kJ/mol, or 39%, in a few tests in MP2).", "thermal_terms": "Ideal gases at 1 bar, of rigid rotors with unscaled harmonic vibrations, each in one conformer. The entropy of modes under about 100 cm⁻¹ is damped by Grimme's formula. All the methods share these terms.", "rates": "Transition-state theory from the free reactants over each saddle, with Eckart's tunnelling. That is in series with their meeting, as hard spheres 5 Å across, and with the products' parting, by detailed balance with such a meeting (or for a single product, with its falling apart at kT/h). They're forward rates, in the limit of high pressure, with any complex in a steady state. An error of 10 kJ/mol changes one eightfold at 300 °C. The shared entropies' error can be tenfold too, and isn't in the spread."}, "known_errors": ["Against measurements on small molecules, ωB97M-V missed three of our five marks. Its reaction enthalpies are off by 7 kJ/mol on average (8%) in 27 cases with no transition metal, which passed, and by 20 (24%) in 14 with one, which missed. Its 16 rates of abstraction are off threefold on average, which passed. Its 12 other rates are off twentyfold, and their changes between like cases by 106%, which missed. The worst are its only two of transition metals: Ti(NMe2)4 with NH3 is ten million times too slow, for no known reason, and Fe(CO)4 with H2, which changes spin, 20,000 times too fast. Its 20 activation energies are off by 7 kJ/mol (42%), which missed. In that order CCSD(T), which lacks that Ti case, is off by 6%, 16%, elevenfold, eightfold and 21%. Four more cases have no calculated rate. Nearly all the rates are of silanes and germanes, and none is of Mo, W, Ru, Rh or Ir, nor of an exchange between centres, a silylation, an addition to an oxo or a transfer of O.", "In 47 random cases with a rate, most of them small, a separate search from other random starts gave one over ten times higher in 1 (2%), by 300,000 times, and over ten times lower in 2.", "DFT refines only the potential's lowest saddle for a stage, unless that fails. "], "molecules": {"Ir(CH2CHCH2)(CO)3": {"spin": "singlet", "reacting_bonds": ["Ir–C 2.13 Å, order 0.48; summed over that group's 3 donor atoms, 1.79"], "charges_e": ["Ir +0.07"], "dipole_D": 1.85, "symmetry_number": 1}, "AlH3": {"spin": "singlet", "reacting_bonds": ["Al–H 1.59 Å, order 0.95"], "charges_e": ["Al +0.49"], "dipole_D": 0.0, "symmetry_number": 6}, "IrH(CO)3": {"spin": "singlet", "reacting_bonds": ["Ir–H 1.65 Å, order 0.78"], "charges_e": ["Ir -0.10"], "dipole_D": 0.53, "symmetry_number": 2}, "AlH2(CH2CHCH2)": {"spin": "singlet", "reacting_bonds": ["Al–C 2.01 Å, order 0.87; summed over that group's 3 donor atoms, 1.56"], "charges_e": ["Al +0.39"], "dipole_D": 1.61, "symmetry_number": 1}}, "reaction_enthalpy_at_298_K_kJ_mol": {"ωB97M-V": -10.4, "PW6B95-D3(BJ)": -21.7, "PBE0-D3(BJ)": -12.6, "r²SCAN-D4": -16.6, "CCSD(T)": 6.0, "range": "27.7 kJ/mol, 206% of their mean size", "signs": "differ"}, "of_which_zero_point_kJ_mol": 2.0, "reaction_entropy_at_298_K_J_mol_K": 44.4, "ωB97M-V_reaction_free_energy_at_1_bar_kJ_mol": {"100 °C": -27.3, "200 °C": -32.3, "300 °C": -37.4, "400 °C": -42.6}, "paths": [{"whole_spin": "singlet", "tries": 128, "path": "The lowest found. A lower one may exist.", "stages": [{"saddle_between": "the reactants' complex and the products' complex, by descents in DFT", "imaginary_mode_cm-1": "116i", "enthalpy_over_the_free_reactants_at_298_K_kJ_mol": {"ωB97M-V": 7.5, "PW6B95-D3(BJ)": -5.1, "PBE0-D3(BJ)": 1.2, "r²SCAN-D4": -1.9, "range": "12.6 kJ/mol, of values near zero", "signs": "differ"}, "of_which_zero_point_kJ_mol": 5.5, "entropy_at_298_K_J_mol_K": -137.7, "parting": ["Ir–C 2.16 Å, order 0.66; summed over that group's 3 donor atoms, 1.00", "Al–H 1.59 Å, order 0.93"], "forming": ["Ir–H 3.27 Å, order 0.02", "Al–C 2.61 Å, order 0.25; summed over that group's 3 donor atoms, 0.31"], "charge_on_the_first_reactants_atoms_e": 0.25, "structure_Å": "Ir 0.00 0.00 0.00; C -2.70 0.01 -1.08; H -3.70 0.12 -0.65; H -2.52 -0.86 -1.72; C -1.86 1.10 -1.12; H -2.16 1.99 -0.55; C -0.56 1.12 -1.77; H -0.48 0.53 -2.69; H -0.10 2.11 -1.87; C 0.59 1.63 0.81; O 1.03 2.59 1.24; C 0.40 -1.00 1.59; O 0.67 -1.57 2.53; C 0.42 -1.47 -1.18; O 0.76 -2.29 -1.90; Al -2.82 -1.13 1.27; H -1.99 -2.47 1.09; H -2.34 0.01 2.28; H -4.39 -1.24 1.01"}], "lowest_complexes_found": [{"what": "an intermediate with both the old and the new bonds, off the path that was found", "enthalpy_over_the_free_reactants_at_298_K_kJ_mol": {"ωB97M-V": -101.2, "PW6B95-D3(BJ)": -95.2, "PBE0-D3(BJ)": -104.1, "r²SCAN-D4": -99.1, "range": "8.9 kJ/mol, 9% of their mean size", "signs": "agree"}, "entropy_at_298_K_J_mol_K": -152.7, "parting": ["Ir–C 2.18 Å, order 0.62; summed over that group's 3 donor atoms, 1.16", "Al–H 1.90 Å, order 0.22"], "forming": ["Ir–H 1.65 Å, order 0.60", "Al–C 1.97 Å, order 0.97; summed over that group's 3 donor atoms, 1.06"], "other_bonds_between_the_two": ["Ir–Al 3.00 Å, order 0.16"], "charge_on_the_first_reactants_atoms_e": 0.09}, {"what": "the reactants' complex", "enthalpy_over_the_free_reactants_at_298_K_kJ_mol": {"ωB97M-V": -68.5, "PW6B95-D3(BJ)": -67.0, "PBE0-D3(BJ)": -65.7, "r²SCAN-D4": -59.5, "range": "9.0 kJ/mol, 14% of their mean size", "signs": "agree"}, "entropy_at_298_K_J_mol_K": -157.5, "parting": ["Ir–C 2.16 Å, order 0.43; summed over that group's 3 donor atoms, 1.77", "Al–H 1.61 Å, order 0.95"], "forming": ["Ir–H 3.43 Å, order 0.00", "Al–C 2.97 Å, order 0.05"], "other_bonds_between_the_two": ["Ir–Al 2.76 Å, order 0.25"], "charge_on_the_first_reactants_atoms_e": 0.4}]}], "rates": {"°C": [100, 200, 300, 400], "log10_rate_constant_cm3_per_molecule_and_s": {"ωB97M-V": [-14.7, -14.4, -14.1, -13.9], "PW6B95-D3(BJ)": [-13.0, -13.0, -12.9, -12.9], "PBE0-D3(BJ)": [-13.8, -13.7, -13.5, -13.4], "r²SCAN-D4": [-13.4, -13.3, -13.2, -13.2], "range": [1.7, 1.4, 1.2, 1.0]}, "ωB97M-V_log10_chance_per_collision": [-5.3, -5.0, -4.8, -4.6], "ωB97M-V_limited_at_300_°C_by": "a saddle", "ωB97M-V_tunnelling_factor_at_the_highest_saddle": [1.0, 1.0, 1.0, 1.0]}, "run_times": ["search over shapes, conformers and spins, with the learned potential OrbMol-v2, 4 runs (4 to 15 atoms): 13 to 67 s each on 4 vCPUs (AMD EPYC, Intel Xeon).", "ωB97X-D3(BJ) relaxations and vibrations, and single points in four functionals, in PySCF (15 atoms): 1,408 s on 8 vCPUs (AMD EPYC).", "ωB97X-D3(BJ) relaxations and vibrations, and single points in four functionals, in PySCF, 2 runs (4 to 11 atoms): 15 to 243 s each on 4 vCPUs (AMD EPYC).", "ωB97X-D3(BJ) relaxations and vibrations, and single points in four functionals, in PySCF (8 atoms): 1,010 s on 16 vCPUs (AMD EPYC).", "search for a reaction's path, with the learned potential OrbMol-v2, 2 runs (19 atoms): 395 to 430 s each on 16 vCPUs (Intel Xeon).", "ωB97X-D3(BJ) saddle search and vibrations, and single points in four functionals, in PySCF (19 atoms): 5,200 s on 16 vCPUs (AMD EPYC).", "ωB97X-D3(BJ) single points along a path, in PySCF (19 atoms): 598 s on 16 vCPUs (AMD EPYC).", "ωB97X-D3(BJ) relaxation of a complex, its vibrations, and single points in four functionals, in PySCF, 2 runs (19 atoms): 1,347 to 1,410 s each on 16 vCPUs (AMD EPYC, Intel Xeon).", "CCSD(T) in a triple-zeta basis, and MP2 in that and a quadruple-zeta one, in PySCF (15 atoms): 4,898 s on 32 vCPUs (AMD EPYC).", "CCSD(T) in a triple-zeta basis, and MP2 in that and a quadruple-zeta one, in PySCF (4 atoms): 7 s on 4 vCPUs (AMD EPYC).", "CCSD(T) in a triple-zeta basis, and MP2 in that and a quadruple-zeta one, in PySCF (8 atoms): 777 s on 16 vCPUs (Intel Xeon).", "CCSD(T) in a triple-zeta basis, and MP2 in that and a quadruple-zeta one, in PySCF (11 atoms): 122 s on 8 vCPUs (Intel Xeon)."]}